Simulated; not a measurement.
{"formula": "Mn4Al13Si4", "space_group": "F-43m", "property": "surface energy and work function", "of": {"face": "(1 1 0)", "terminations": ["Si, with MnAl4 at 0.40 Å beneath it as cut", "Si, with MnAl4 at 0.38 Å beneath it as cut"]}, "method": {"name": "r²SCAN on a slab", "program": "dft"}, "notes": ["The cut parts a slightly buckled plane of atoms, and a face that ends in the whole plane can have very different values.", "The slab's two sides differ, so its energy and stress are their means, and any pair of numbers is in the order of the terminations.", "The slab is bare and stoichiometric. A learned potential (PET-OMat) chose its cut and starting positions, from which r²SCAN relaxed it, with its middle held.", "The remaining notes are on the crystal's structure and ground state.", "r²SCAN can give a metal moments that are too large, or that the real one lacks, and can choose the wrong order."], "caution": "Some of these results are doubtful; see the notes after them.", "values": {"mean_surface_energy_J_per_m2": null, "work_function_eV": null}, "structure": {"cell": {"a": 10.761}, "sites": [["Mn", "16e", 0.343, 0.343, 0.343], ["Al", "4a", 0, 0, 0], ["Al", "24f", 0.3058, 0, 0], ["Al", "24g", 0.5605, 0.25, 0.25], ["Si", "16e", 0.1289, 0.1289, 0.1289]], "relaxed_in": "r²SCAN", "starting_structure": "a guess, made by putting other elements into another crystal's structure, and relaxing or resizing it with learned potentials", "slab": {"atoms": 63, "thickness_A": 11.4, "surface_cell": {"a": 7.6, "b": 10.76, "gamma": 90.0}}}, "ground_state": {"method": "r²SCAN", "program": "dft", "energy_above_hull_meV_per_atom": 48, "magnetic_order": "ferrimagnetic", "kind_of_order_is_decided_in_this_method": false}, "notes_on_the_results": {"notes": ["The slab, or the cell that it's set against, may not have kept the crystal's state of spins and orbitals. So its figures are unreliable, and none is given as a value.", "The cut breaks 19.6 Al–Si (2.40 to 2.75 Å), 17.1 Mn–Al (2.41 to 2.74 Å) and 14.7 Al–Al (2.82 to 2.84 Å) bonds per nm², for the two new faces together.", "The remaining notes are on the crystal's structure and ground state.", "The magnetic order is undecided, since the lowest states are too close to rank with confidence.", "In its magnetic order, a distortion strains the crystal by up to 0.3% and shifts atoms by up to 0.03 Å, which is averaged out in the structure that is given."], "on_the_method": {"known_error": "None applies, since it gives no value."}}, "run_times": {"this_property": ["The learned potential PET-OMat, first guess at the structure, which DFT may not use (21 atoms): 9 s on 4 vCPUs (Intel Xeon).", "The learned potential PET-OMat, screening and relaxations of candidate slabs, 4 runs: from 48 s (at most 96 atoms, 1 face) to 3.0 min (at most 96 atoms, 4 faces) on 16 vCPUs (AMD EPYC), summing to 7.8 min.", "r²SCAN relaxation in a fixed cell, 6 runs (spin-polarised, cell with vacuum): from 87 s (42 atoms, 25 k-points, 5 steps) to 7.5 min (84 atoms, 15 k-points, 6 steps) on 16 vCPUs (AMD EPYC), summing to 26 min.", "r²SCAN single point, 11 runs (spin-polarised): from 2.1 min (42 atoms, 64 k-points, cell with vacuum) to 10 min (84 atoms, 40 k-points, cell with vacuum) on 16 vCPUs (AMD EPYC), summing to 52 min.", "Together these used 23 vCPU-hours.", "These runs were for 6 cuts of its faces together."]}}